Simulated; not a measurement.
{"material": "P2₁/c Pt₅Se₄(001) on P2₁3 RuSi(110)", "family": "metals on semiconductors and insulators", "design": {"substrate": "RuSi", "film": "Pt5Se4", "fit": 1}, "method": "One abrupt interface between two stoichiometric slabs in vacuum, at 0 K, with the film strained to the substrate. Indices are on the axes of each space group's standard setting. Each crystal was relaxed beforehand in r²SCAN+rVV10 in VASP. The learned potential PET-MAD ranked its faces and endings, and with D3 chose the arrangement, and but for magnetic metals and some other magnets set the film's thinning and inner displacements and each slab's far face, which DFT holds as they are. r²SCAN+rVV10 in our DFT code (PAW, 480 eV, dipole correction) relaxed up to 6 Å on each side of the interface, and the same atoms of each slab alone, for up to three pairs of endings. The values are those of the pair with the highest work of separation less the cost of its two cuts, which is the potential's less what the bare slabs gain in DFT. Band edges are those of the unstrained bulk crystals in HSE06, plus any spin–orbit shift from r²SCAN in VASP, lined up by the atoms' potentials in each slab's middle, and followed to the interface along any field there.", "check_against_measurements": {"summary": "The barriers were compared with published measurements on 249 pairs, whatever face was measured and with a pair's two barriers related by its measured gap, and were 0.45 eV off for electrons and 0.53 for holes (root mean square), with the largest misses on wide gaps. Their differences between two substrates under one metal beat predicting none, though for electrons only narrowly without the gaps of over 5 eV, but those between two metals on one substrate didn't: they were 0.44 eV off against 0.38, though 70% of those measured at 0.2 eV or more had the right sign. The works were compared with those of 62 pairs, mostly from liquid drops on ceramics or glass and then raised by 28% (the median by which the solid metals' calculated surface energies exceed their liquids' measured surface tensions), and were 0.76 J/m² too high on average, most of all on nitrides, SiC and diamond, and their differences were worse than predicting none (1.04 against 0.54 J/m²). The dipole is unchecked. Where two metals' barriers were calculated to differ by 0.65 eV or more, the measured difference was typically a third of that, so a ranking of metals is the calculation's, and may not hold in real contacts. The 25 electron barriers that were calculated at 0.6 eV or less, with 1.5 eV or more for holes, were 0.5 eV too low on average. About a fifth of the library was added after this comparison: most of its magnets, ordered alloys and semimetals, every crystal of over 24 atoms, and those with Pr, Nd or a noble gas. Eleven electron barriers with those metals, seven of them Cr's, were then 0.77 eV off, or 0.43 without Cr on BN, which was 2.2 eV too low. Three more were stopped unfinished.", "properties": {"electron barrier": {"bar": "missed, with an error in a change of substrate of 0.63 eV, against a bar of 0.40 and 1.31 for predicting no change", "least_change_taken_as_resolved": "0.65 eV"}, "hole barrier": {"bar": "missed, with an error in a change of substrate of 0.80 eV, against a bar of 0.40 and 1.71 for predicting no change", "least_change_taken_as_resolved": "0.8 eV"}}, "failed": {"a barrier's change between two metals on one substrate": "an error of 0.44 eV, against a bar of 0.40 and 0.38 for predicting no change", "work of separation": "an error in a change of 1.04 J/m², against a bar of 0.45 and 0.54 for predicting no change"}}, "known_limit": "Against measurements of liquid metals on crystals with a gap, this method's works of separation did worse than predicting no change. They are those of ideal, clean faces, and can be many times the measured ones, above all on diamond, SiC and nitrides.", "warnings": ["Nothing tests how far the two crystals would react in time, or whether this interface could be grown. Other faces, endings or oxygen contents can give very different values."], "caution": "Some of these results are doubtful; see the notes after them.", "substrate": {"formula": "RuSi", "space_group": "P2_13", "lattice_lengths_A": [4.701, 4.701, 4.701], "face": "(110)", "cells_in_the_ending": 1, "outer_planes_before_relaxing": "Si, RuSi at 0.6 Å, Ru₂ at 1.4 Å, RuSi at 2.2 Å", "on_the_relaxed_bare_face": "each element's outermost atom lies at a depth of 0.0 Å for Si and 0.5 Å for Ru", "hse06_gap_eV": 0.7, "r2scan_rvv10_gap_without_spin_orbit_coupling_eV": 0.3, "spin_orbit_coupling_included": true, "bare_ionisation_energy_eV": 5.49, "bare_electron_affinity_eV": 4.8}, "film": {"formula": "Pt5Se4", "space_group": "P2_1/c", "lattice_lengths_A": [6.603, 4.636, 11.174], "face": "(001)", "cells_in_the_ending": 1, "outer_planes_before_relaxing": "Pt, Se₂ at 0.3 Å, Pt₃ at 1.9 Å", "on_the_relaxed_bare_face": "each element's outermost atom lies at a depth of 0.0 Å for Pt and 0.0 Å for Se", "note": "The lattice lengths are the unstrained crystal's, and the bare levels the strained film's.", "bare_work_function_eV": 5.39}, "fit": "1 cell of Pt₅Se₄(001) on 1 of RuSi(110), with [010] along [001], in 31.3 Å² and 83 atoms; the film is strained by +1.4% and +0.7% in the plane and −1.1% along its normal", "values": {"electron_barrier_eV": 0.4, "hole_barrier_eV": 0.29, "work_of_separation_J_per_m2": 2.2, "shortest_distance_across_A": 2.48, "interface_dipole_eV": 0.19}, "standard_errors": {"electron_barrier_eV": 0.2, "hole_barrier_eV": 0.2, "interface_dipole_eV": 0.2}, "definitions": {"electron_barrier_eV": "The substrate's conduction edge less the Fermi level.", "hole_barrier_eV": "The Fermi level less the substrate's valence edge.", "work_of_separation_J_per_m2": "The energy to part the interface into two relaxed slabs, with the film still strained.", "shortest_distance_across_A": "The shortest distance between an atom of the substrate and one of the film.", "interface_dipole_eV": "How far joining raises the film's levels against the substrate's, from where a common vacuum level puts them.", "standard_errors": "Rough allowances for tied endings, a field in a slab, charge in r²SCAN's bands or a semimetal's gap on the k-mesh. They aren't statistical, and leave out the method's own error."}, "search": ["the learned potential PET-MAD, with D3's dispersion, relaxed 32 placings, and has a work of separation of 2.43 J/m² for this one", "RuSi ends, before relaxing and in one cell of its face, in Si, RuSi at 0.6 Å, Ru₂ at 1.4 Å, RuSi at 2.2 Å", "Pt₅Se₄ ends, before relaxing and in one cell of its face, in Pt, Se₂ at 0.3 Å, Pt₃ at 1.9 Å"], "other_endings": [], "bonding": "shortest distance across 2.48 Å (Pt–Si, the film's atom first); contacts within 1.17 times their covalent radii and 0.7 Å of both atoms' shortest: Pt–Si 6.4 per nm² at 2.48–2.49 Å, Se–Ru 9.6 per nm² at 2.55–2.92 Å, Se–Si 3.2 per nm² at 2.60 Å, Pt–Ru 6.4 per nm² at 2.85–3.00 Å", "structure": {"cell_A": [[4.701, 0.0, 0.0], [0.0, 6.648, 0.0], [0.0, 0.0, 51.2]], "symbols": "Si Ru Si Ru Ru Ru Si Si Si Ru Si Ru Ru Ru Si Si Si Ru Si Ru Ru Ru Si Si Si Ru Si Ru Ru Ru Si Si Si Ru Si Ru Ru Ru Si Si Si Ru Si Ru Ru Ru Si Si Si Ru Si Ru Ru Ru Si Si Pt Se Se Pt Pt Pt Se Se Pt Pt Se Se Pt Pt Pt Se Se Pt Pt Se Se Pt Pt Pt Se Se Pt", "substrate_atoms": 56, "positions_from_the_learned_potential_A": [[2.84, 3.23, 6.53], [0.52, 2.63, 7.06], [1.89, 0.64, 7.21], [4.22, 0.1, 7.8], [1.9, 5.0, 7.93], [2.92, 2.42, 8.74], [4.32, 4.45, 8.47], [0.44, 1.73, 9.27], [2.79, 6.61, 9.72], [0.54, 5.86, 10.32], [1.96, 3.95, 10.31], [4.15, 3.34, 11.13], [1.8, 1.66, 11.2], [2.92, 5.78, 11.98], [4.29, 1.08, 11.98], [0.41, 4.99, 12.56], [2.76, 3.32, 13.05], [0.56, 2.53, 13.64], [1.94, 0.58, 13.64], [4.14, 0.0, 14.44], [1.79, 4.99, 14.5], [2.92, 2.46, 15.3], [4.29, 4.4, 15.3], [0.41, 1.66, 15.88], [2.76, 0.0, 16.38], [0.56, 5.85, 16.96], [1.94, 3.91, 16.96], [4.14, 3.32, 17.76], [1.79, 1.66, 17.83], [2.92, 5.78, 18.62], [4.29, 1.08, 18.62], [0.41, 4.99, 19.21], [2.76, 3.32, 19.7], [0.56, 2.53, 20.29], [1.94, 0.58, 20.29], [4.14, 0.0, 21.08], [1.79, 4.99, 21.15], [2.92, 2.46, 21.95], [4.29, 4.4, 21.95], [0.41, 1.66, 22.53], [2.76, 0.0, 23.03], [0.56, 5.85, 23.61], [1.94, 3.91, 23.61], [4.14, 3.32, 24.42], [1.79, 1.66, 24.49], [2.9, 5.76, 25.23], [4.3, 1.06, 25.28], [0.43, 5.02, 25.86], [2.79, 3.32, 26.38], [0.58, 2.61, 26.95], [1.95, 0.58, 26.88], [4.16, 0.03, 27.57], [1.82, 4.99, 27.79], [2.9, 2.46, 28.75], [4.21, 4.48, 28.44], [0.75, 1.4, 28.95], [3.58, 5.82, 44.66], [2.18, 1.14, 44.67], [0.29, 3.84, 44.56], [0.5, 0.3, 43.0], [1.95, 4.69, 42.96], [3.56, 2.52, 43.03], [3.74, 5.63, 41.47], [1.83, 1.65, 41.47], [0.41, 3.61, 41.14], [2.76, 0.3, 39.48], [4.16, 2.29, 39.18], [1.37, 4.95, 39.1], [1.21, 1.42, 37.63], [4.35, 5.87, 37.6], [2.8, 3.67, 37.58], [2.64, 0.13, 36.11], [4.55, 2.8, 36.03], [1.26, 4.78, 35.73], [3.59, 1.44, 34.1], [2.21, 3.45, 33.75], [0.25, 6.08, 33.71], [0.46, 2.58, 32.25], [1.97, 0.33, 32.25], [3.56, 4.82, 32.14], [3.67, 1.3, 30.81], [1.88, 3.96, 30.51], [0.4, 5.98, 30.2]], "relaxed_positions_A": [[2.84, 3.23, 6.53], [0.52, 2.63, 7.06], [1.89, 0.64, 7.21], [4.22, 0.1, 7.8], [1.9, 5.0, 7.93], [2.92, 2.42, 8.74], [4.32, 4.45, 8.47], [0.44, 1.73, 9.27], [2.79, 6.61, 9.72], [0.54, 5.86, 10.32], [1.96, 3.95, 10.31], [4.15, 3.34, 11.13], [1.8, 1.66, 11.2], [2.92, 5.78, 11.98], [4.29, 1.08, 11.98], [0.41, 4.99, 12.56], [2.76, 3.32, 13.05], [0.56, 2.53, 13.64], [1.94, 0.58, 13.64], [4.14, 0.0, 14.44], [1.79, 4.99, 14.5], [2.92, 2.46, 15.3], [4.29, 4.4, 15.3], [0.41, 1.66, 15.88], [2.76, 0.0, 16.38], [0.56, 5.85, 16.96], [1.94, 3.91, 16.96], [4.14, 3.32, 17.76], [1.79, 1.66, 17.83], [2.92, 5.78, 18.62], [4.29, 1.08, 18.62], [0.41, 4.99, 19.21], [2.76, 3.32, 19.7], [0.56, 2.53, 20.29], [1.94, 0.58, 20.29], [4.14, 0.0, 21.08], [1.79, 4.99, 21.15], [2.92, 2.46, 21.95], [4.29, 4.4, 21.95], [0.41, 1.66, 22.53], [2.76, 0.0, 23.03], [0.56, 5.85, 23.61], [1.94, 3.91, 23.61], [4.14, 3.32, 24.41], [1.79, 1.66, 24.47], [2.9, 5.77, 25.24], [4.31, 1.06, 25.27], [0.43, 5.02, 25.86], [2.81, 3.32, 26.37], [0.61, 2.58, 26.91], [1.96, 0.56, 26.93], [4.17, 0.02, 27.6], [1.82, 4.97, 27.79], [2.95, 2.44, 28.72], [4.23, 4.47, 28.45], [0.66, 1.5, 28.99], [3.55, 5.84, 44.71], [2.14, 1.16, 44.72], [0.25, 3.85, 44.61], [0.46, 0.32, 43.06], [1.92, 4.71, 43.01], [3.52, 2.54, 43.09], [3.7, 5.65, 41.52], [1.8, 1.67, 41.52], [0.37, 3.63, 41.2], [2.72, 0.32, 39.53], [4.13, 2.31, 39.23], [1.33, 4.97, 39.15], [1.17, 1.44, 37.68], [4.32, 5.89, 37.65], [2.77, 3.69, 37.64], [2.61, 0.15, 36.16], [4.51, 2.82, 36.08], [1.22, 4.8, 35.78], [3.55, 1.47, 34.12], [2.19, 3.49, 33.77], [0.2, 6.08, 33.8], [0.44, 2.58, 32.29], [1.9, 0.3, 32.33], [3.58, 4.83, 32.18], [3.61, 1.26, 30.89], [1.91, 3.98, 30.53], [0.39, 6.0, 30.21]], "largest_force_eV_per_A": 0.039}, "notes_on_the_results": {"warnings": ["Alone, the slab of RuSi has states deep in its gap, as a face that isn't fully reconstructed does. Its bare levels, the dipole and the work may therefore be far from a real surface's, and so may the line-up where the crystals hardly bond.", "The Fermi level has reached r²SCAN's own valence band, whose carriers hold it back, so the barriers are less sure. The edges are read just behind the relaxed atoms."]}, "run_times": ["structure search with the learned potential PET-MAD and D3 (83 atoms): 146 s on 16 vCPUs (Intel Xeon).", "r²SCAN+rVV10 potentials and edges of a bulk crystal in our DFT code (8 atoms): 6 s on 16 vCPUs (AMD EPYC).", "HSE06 band edges of a bulk crystal in our DFT code (8 atoms): 9 s on 16 vCPUs (AMD EPYC).", "r²SCAN+rVV10 relaxation of a slab in our DFT code, 3 runs (27 to 83 atoms): 47 to 247 s each on 16 vCPUs (AMD EPYC).", "r²SCAN+rVV10 single point of a slab in our DFT code, 3 runs (27 to 83 atoms): 35 to 224 s each on 16 vCPUs (AMD EPYC)."]}